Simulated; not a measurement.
{"reaction": "RhCp + HF → RhHCpF", "what": "Oxidative addition in the gas: the metal inserts into the F–H bond of HF.", "abbreviations": {"Cp": "cyclopentadienyl, C5H5"}, "about": "One reaction of two uncharged molecules in the gas. The first is a precursor for atomic layer or chemical vapour deposition, a fragment of one or the product of its earlier exchanges, and the other a co-reactant, etchant, by-product or radical that it may meet. Such reactions run where doses overlap, and are only analogues of those on a surface. The reaction was listed by rule, so the same pair may react faster in another way, and its molecules may never have been made. Each is taken as a monomer, though some, such as BH3 and many of Al's, dimerise. Formulas show which atoms are joined, and no multiple bonds.", "method": {"program": "PySCF 2.15.1, in Gaussian basis sets with density fitting. Elements beyond Kr have scalar-relativistic core potentials, and lighter ones no relativity.", "search": "The learned potential OrbMol-v2 searched each molecule's shapes, conformers and spins. It sought the path from random guesses with the bonds half made, and by drawing the free molecules together, and followed each saddle down on both sides. Isomers of one complex are taken to interconvert freely.", "structures": "The lowest few forms of each molecule and the lowest path's saddles were relaxed in ωB97X-D3(BJ), in def2-TZVP with def2-SVP on C and H. So were that path's intermediates, and the reactants' complex and the deepest one where the potential binds them by over 34 kJ/mol, in one whole spin. That functional also gave the harmonic vibrations (by finite differences), the dipoles, the Mayer bond orders and the Hirshfeld charges, whose free atoms are spherical, spin-restricted Hartree–Fock ones.", "energies": "Single points on those structures in def2-TZVPD, with no counterpoise correction. ωB97M-V is the main method, and each molecule has the spin that is lowest in it. Open shells are unrestricted, and so is a singlet saddle, pair's complex or molecule with a partly filled d shell, where ωB97X-D3(BJ) finds that lower. Those states were tested for stability only in that functional, from which the others start. The d⁰ molecules of Cr, Ru and Os were tested too, unless a doubt says otherwise, but are taken as open shells only where all four functionals prefer that by 8 kJ/mol or more, since exact exchange favours it. Other singlet molecules are restricted and untested. r²SCAN has no exact exchange, and usually puts barriers too low. Spin–orbit coupling is left out, but for the levels of free O, OH and halogen atoms, which are from separate first-order PBE0 runs in our DFT code.", "CCSD(T)": "On restricted Hartree–Fock orbitals with a frozen core, in def2-TZVPP, plus MP2's change on going to def2-QZVPP. It isn't extrapolated to a complete basis. Transition metals' outer s and p shells, and the d shells of Ga to Br and In to I, are correlated in these valence bases with no counterpoise correction, which overbinds their saddles and complexes (by up to 26 kJ/mol, or 39%, in a few tests in MP2).", "thermal_terms": "Ideal gases at 1 bar, of rigid rotors with unscaled harmonic vibrations, each in one conformer. The entropy of modes under about 100 cm⁻¹ is damped by Grimme's formula. All the methods share these terms.", "rates": "Transition-state theory from the free reactants over each saddle, with Eckart's tunnelling. That is in series with their meeting, as hard spheres 5 Å across, and with the products' parting, by detailed balance with such a meeting (or for a single product, with its falling apart at kT/h). They're forward rates, in the limit of high pressure, with any complex in a steady state. An error of 10 kJ/mol changes one eightfold at 300 °C. The shared entropies' error can be tenfold too, and isn't in the spread."}, "known_errors": ["Against measurements on small molecules, ωB97M-V missed three of our five marks. Its reaction enthalpies are off by 7 kJ/mol on average (8%) in 27 cases with no transition metal, which passed, and by 20 (24%) in 14 with one, which missed. Its 16 rates of abstraction are off threefold on average, which passed. Its 12 other rates are off twentyfold, and their changes between like cases by 106%, which missed. The worst are its only two of transition metals: Ti(NMe2)4 with NH3 is ten million times too slow, for no known reason, and Fe(CO)4 with H2, which changes spin, 20,000 times too fast. Its 20 activation energies are off by 7 kJ/mol (42%), which missed. In that order CCSD(T), which lacks that Ti case, is off by 6%, 16%, elevenfold, eightfold and 21%. Four more cases have no calculated rate. Nearly all the rates are of silanes and germanes, and none is of Mo, W, Ru, Rh or Ir, nor of an exchange between centres, a silylation, an addition to an oxo or a transfer of O.", "In 47 random cases with a rate, most of them small, a separate search from other random starts gave one over ten times higher in 1 (2%), by 300,000 times, and over ten times lower in 2.", "DFT refines only the potential's lowest saddle for a stage, unless that fails. "], "molecules": {"RhCp": {"spin": "triplet", "other_spins_over_it_kJ_mol": {"singlet, as one determinant that mixes spins (⟨S²⟩ is 1.01 in ωB97M-V), so the pure spin's gap can be twice this": {"ωB97M-V": 27.8, "PW6B95-D3(BJ)": 25.3, "PBE0-D3(BJ)": 26.3, "r²SCAN-D4": 24.7}}, "charges_e": ["Rh +0.23"], "dipole_D": 1.63, "symmetry_number": 5}, "HF": {"spin": "singlet", "reacting_bonds": ["F–H 0.93 Å, order 0.97"], "charges_e": ["F -0.22"], "dipole_D": 1.9, "symmetry_number": 1}, "RhHCpF": {"spin": "singlet", "reacting_bonds": ["Rh–F 1.92 Å, order 0.64", "Rh–H 1.55 Å, order 0.92"], "charges_e": ["Rh +0.37"], "dipole_D": 5.95, "symmetry_number": 1}}, "the_parted_bond_in_the_product": "F–H 2.42 Å, order 0.00", "reaction_enthalpy_at_298_K_kJ_mol": {"ωB97M-V": -94.1, "PW6B95-D3(BJ)": -99.4, "PBE0-D3(BJ)": -102.3, "r²SCAN-D4": -157.6, "CCSD(T)": -123.2, "range": "63.5 kJ/mol, 55% of their mean size", "signs": "agree"}, "of_which_zero_point_kJ_mol": 5.5, "reaction_entropy_at_298_K_J_mol_K": -128.5, "ωB97M-V_reaction_free_energy_at_1_bar_kJ_mol": {"100 °C": -45.7, "200 °C": -32.2, "300 °C": -18.6, "400 °C": -5.1}, "paths": [{"whole_spin": "singlet", "tries": 264, "path": "The lowest found. A lower one may exist.", "stages": [{"saddle_between": "the reactants' complex and the product, by descents in DFT", "imaginary_mode_cm-1": "952i", "enthalpy_over_the_free_reactants_at_298_K_kJ_mol": {"ωB97M-V": 30.7, "PW6B95-D3(BJ)": 26.2, "PBE0-D3(BJ)": 23.0, "r²SCAN-D4": -18.1, "CCSD(T)": 8.3, "range": "48.8 kJ/mol, 230% of their mean size", "signs": "differ"}, "of_which_zero_point_kJ_mol": -2.8, "entropy_at_298_K_J_mol_K": -130.6, "parting": ["F–H 1.20 Å, order 0.44"], "forming": ["Rh–F 2.13 Å, order 0.32", "Rh–H 1.64 Å, order 0.52"], "charge_on_the_first_reactants_atoms_e": 0.21, "structure_Å": "Rh 0.00 0.00 0.00; C 2.09 0.61 -0.92; H 3.05 0.16 -0.69; C 1.06 0.03 -1.79; H 1.20 -0.87 -2.40; C -0.02 0.96 -1.91; H -0.88 0.89 -2.58; C 0.21 1.93 -0.90; H -0.45 2.77 -0.66; C 1.57 1.77 -0.38; H 2.04 2.41 0.37; F -0.40 -1.97 0.70; H -1.04 -1.27 -0.04"}]}, {"whole_spin": "triplet", "tries": 264, "path": "The lowest found. A lower one may exist.", "stages": [{"saddle_between": "the reactants' complex and the product, by descents in DFT", "imaginary_mode_cm-1": "973i", "enthalpy_over_the_free_reactants_at_298_K_kJ_mol": {"ωB97M-V": 50.6, "PW6B95-D3(BJ)": 44.3, "PBE0-D3(BJ)": 36.3, "r²SCAN-D4": -7.9, "CCSD(T)": 38.6, "range": "58.5 kJ/mol, 165% of their mean size", "signs": "differ"}, "of_which_zero_point_kJ_mol": -5.3, "entropy_at_298_K_J_mol_K": -107.0, "parting": ["F–H 1.41 Å, order 0.27"], "forming": ["Rh–F 2.08 Å, order 0.46", "Rh–H 1.56 Å, order 0.64"], "charge_on_the_first_reactants_atoms_e": 0.24, "spin_on_them": 1.87, "structure_Å": "Rh 0.00 0.00 0.00; C 2.02 -0.42 -1.02; H 2.84 -0.94 -0.52; C 1.00 -1.02 -1.81; H 0.90 -2.09 -2.02; C 0.13 0.01 -2.28; H -0.74 -0.13 -2.92; C 0.60 1.25 -1.77; H 0.17 2.23 -1.97; C 1.77 0.98 -0.98; H 2.39 1.73 -0.48; F -0.69 0.34 1.93; H 0.26 1.03 1.14"}]}], "rates": {"whole_spin": "singlet", "°C": [100, 200, 300, 400], "log10_rate_constant_cm3_per_molecule_and_s": {"ωB97M-V": [-17.3, -16.3, -15.7, -15.2], "PW6B95-D3(BJ)": [-16.7, -15.8, -15.3, -14.8], "PBE0-D3(BJ)": [-16.2, -15.5, -15.0, -14.6], "r²SCAN-D4": [-10.7, -11.1, -11.3, -11.5], "CCSD(T)": [-14.2, -13.9, -13.6, -13.4], "range": [6.6, 5.2, 4.4, 3.7]}, "ωB97M-V_log10_chance_per_collision": [-8.0, -7.1, -6.5, -6.0], "ωB97M-V_limited_at_300_°C_by": "a saddle", "ωB97M-V_tunnelling_factor_at_the_highest_saddle": [1.8, 1.5, 1.3, 1.2]}, "doubts": ["A single product has to lose its energy in collisions, so at a reactor's low pressure the rate can be far lower, or the product may fall apart in another way.", "Some of these results are doubtful; see the notes after them."], "notes_on_the_results": {"doubts": ["The rate is the singlet path's, which the reactants in their lowest spins can reach only by a change of spin. That crossing wasn't calculated, and can make it far slower."]}, "run_times": ["search over shapes, conformers and spins, with the learned potential OrbMol-v2, 3 runs (2 to 13 atoms): 12 to 56 s each on 4 vCPUs (AMD EPYC).", "ωB97X-D3(BJ) relaxations and vibrations, and single points in four functionals, in PySCF, 2 runs (11 to 13 atoms): 617 to 1,191 s each on 8 vCPUs (AMD EPYC).", "ωB97X-D3(BJ) relaxations and vibrations, and single points in four functionals, in PySCF (2 atoms): 10 s on 4 vCPUs (AMD EPYC).", "search for a reaction's path, with the learned potential OrbMol-v2, 4 runs (13 atoms): 203 to 458 s each on 16 vCPUs (AMD EPYC, Intel Xeon).", "ωB97X-D3(BJ) saddle search and vibrations, and single points in four functionals, in PySCF, 2 runs (13 atoms): 1,291 to 2,214 s each on 8 vCPUs (Intel Xeon).", "CCSD(T) in a triple-zeta basis, and MP2 in that and a quadruple-zeta one, in PySCF, 3 runs (11 to 13 atoms): 1,712 to 3,381 s each on 16 vCPUs (AMD EPYC).", "CCSD(T) in a triple-zeta basis, and MP2 in that and a quadruple-zeta one, in PySCF (13 atoms): 11,792 s on 32 vCPUs (AMD EPYC).", "CCSD(T) in a triple-zeta basis, and MP2 in that and a quadruple-zeta one, in PySCF (2 atoms): 4 s on 4 vCPUs (AMD EPYC)."]}